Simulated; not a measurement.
{"formula": "Ta4NiIr", "space_group": "I422", "property": "plasma frequency and Fermi velocity", "method": {"name": "r²SCAN", "program": "The DFT code and BoltzTraP2 26.3.1", "known_error": "In our tests on 28 metals, its plasma frequencies missed the measured ones by 13% in the median and were mostly too high, most of all in the magnets Fe and FeSn, at 1.7 and 2.6 times the measured."}, "notes": ["BoltzTraP2 interpolated the bands from 480 irreducible k-points. The sums over the Fermi surface are at 300 K, without spin–orbit coupling. The plasma frequency is Drude's, unscreened. All electrons are taken to have one mean free path λ, which isn't calculated. Correlations that make electrons heavier are left out."], "structure": {"cell": {"a": 6.264, "c": 5.019}, "sites": [["Ta", "8j", 0.3424, 0.8424, 0.25], ["Ni", "2a", 0, 0, 0], ["Ir", "2b", 0, 0, 0.5]], "relaxed_in": "r²SCAN", "starting_structure": "a guess, made by putting other elements into another crystal's structure, and relaxing or resizing it with learned potentials"}, "values": {"plasma_frequency_eV": 3.19, "rms_fermi_velocity_1e5_m_per_s": 2.65, "resistivity_times_mean_free_path_1e-16_ohm_m2": 14.2, "lowest_plasma_frequency_eV": 3.07, "highest_plasma_frequency_eV": 3.43, "resistivity_times_mean_free_path_along_best_axis_1e-16_ohm_m2": 13.0, "resistivity_times_mean_free_path_along_worst_axis_1e-16_ohm_m2": 15.0}, "ground_state": {"method": "r²SCAN", "program": "dft", "energy_above_hull_meV_per_atom": 77, "magnetic_order": "none"}, "notes_on_the_results": {"notes": ["The plasma frequency is 3.07 eV in the ab plane and 3.43 along c, with a root mean square of 3.19. On their own k-mesh, these sums have 0.91 states per eV and atom at the Fermi level.", "The resistivity times λ is 15.0 × 10⁻¹⁶ Ω m² in the ab plane and 13.0 along c, with a harmonic mean of 14.2."]}, "run_times": {"this_property": ["r²SCAN single point with band energies, 4 runs (6 atoms, 8×8×8 k-mesh): from 17 s (bands at 75 k-points) to 35 s (bands at 320 k-points) on 4 vCPUs (AMD EPYC), summing to 1.8 min.", "r²SCAN single point with band energies (6 atoms, 8×8×8 k-mesh, bands at 480 k-points): 9 s on 16 vCPUs (AMD EPYC).", "BoltzTraP2, band interpolation and Boltzmann transport, 3 runs (6 atoms): from 3 s (4 bands, 75 irreducible k-points) to 5 s (5 bands, 480 irreducible k-points) on 4 vCPUs (AMD EPYC), summing to 11 s.", "Together these used 10 vCPU-minutes."]}}